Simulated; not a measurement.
{"material": "I4/mmm Pa(101) on C2/m As₂Te₃(100)", "family": "metals on semiconductors and insulators", "design": {"substrate": "As2Te3", "film": "Pa", "fit": 1}, "method": "One abrupt interface between two stoichiometric slabs in vacuum, at 0 K, with the film strained to the substrate. Indices are on the axes of each space group's standard setting. Each crystal was relaxed beforehand in r²SCAN+rVV10 in VASP. The learned potential PET-MAD ranked its faces and endings, and with D3 chose the arrangement, and but for magnetic metals and some other magnets set the film's thinning and inner displacements and each slab's far face, which DFT holds as they are. r²SCAN+rVV10 in our DFT code (PAW, 480 eV, dipole correction) relaxed up to 6 Å on each side of the interface, and the same atoms of each slab alone, for up to three pairs of endings. The values are those of the pair with the highest work of separation less the cost of its two cuts, which is the potential's less what the bare slabs gain in DFT. Band edges are those of the unstrained bulk crystals in HSE06, plus any spin–orbit shift from r²SCAN in VASP, lined up by the atoms' potentials in each slab's middle, and followed to the interface along any field there.", "check_against_measurements": {"summary": "The barriers were compared with published measurements on 249 pairs, whatever face was measured and with a pair's two barriers related by its measured gap, and were 0.45 eV off for electrons and 0.53 for holes (root mean square), with the largest misses on wide gaps. Their differences between two substrates under one metal beat predicting none, though for electrons only narrowly without the gaps of over 5 eV, but those between two metals on one substrate didn't: they were 0.44 eV off against 0.38, though 70% of those measured at 0.2 eV or more had the right sign. The works were compared with those of 62 pairs, mostly from liquid drops on ceramics or glass and then raised by 28% (the median by which the solid metals' calculated surface energies exceed their liquids' measured surface tensions), and were 0.76 J/m² too high on average, most of all on nitrides, SiC and diamond, and their differences were worse than predicting none (1.04 against 0.54 J/m²). The dipole is unchecked. Where two metals' barriers were calculated to differ by 0.65 eV or more, the measured difference was typically a third of that, so a ranking of metals is the calculation's, and may not hold in real contacts. The 25 electron barriers that were calculated at 0.6 eV or less, with 1.5 eV or more for holes, were 0.5 eV too low on average. About a fifth of the library was added after this comparison: most of its magnets, ordered alloys and semimetals, every crystal of over 24 atoms, and those with Pr, Nd or a noble gas. Eleven electron barriers with those metals, seven of them Cr's, were then 0.77 eV off, or 0.43 without Cr on BN, which was 2.2 eV too low. Three more were stopped unfinished.", "properties": {"electron barrier": {"bar": "missed, with an error in a change of substrate of 0.63 eV, against a bar of 0.40 and 1.31 for predicting no change", "least_change_taken_as_resolved": "0.65 eV"}, "hole barrier": {"bar": "missed, with an error in a change of substrate of 0.80 eV, against a bar of 0.40 and 1.71 for predicting no change", "least_change_taken_as_resolved": "0.8 eV"}}, "failed": {"a barrier's change between two metals on one substrate": "an error of 0.44 eV, against a bar of 0.40 and 0.38 for predicting no change", "work of separation": "an error in a change of 1.04 J/m², against a bar of 0.45 and 0.54 for predicting no change"}}, "known_limit": "Against measurements of liquid metals on crystals with a gap, this method's works of separation did worse than predicting no change. They are those of ideal, clean faces, and can be many times the measured ones, above all on diamond, SiC and nitrides. Our DFT code often warns that a k-mesh, which is shifted off Γ, lacks the crystal's symmetry. For 107 bulk crystals with that warning, the HSE06 gaps were within 0.1 eV of VASP's. Its effect on the slabs is untested.", "warnings": ["Spin–orbit coupling may close or invert As₂Te₃'s gap, which these edges don't allow for, so they may be out by a few tenths of an eV.", "Nothing tests how far the two crystals would react in time, or whether this interface could be grown. Other faces, endings or oxygen contents can give very different values."], "caution": "Some of these results are doubtful; see the notes after them.", "substrate": {"formula": "As2Te3", "space_group": "C2/m", "lattice_lengths_A": [14.653, 4.022, 10.022], "face": "(100)", "cells_in_the_ending": 1, "outer_planes_before_relaxing": "Te, AsTe at 1.3 Å, AsTe at 2.6 Å", "on_the_relaxed_bare_face": "each element's outermost atom lies at a depth of 0.0 Å for Te and 1.2 Å for As", "hse06_gap_eV": 0.67, "r2scan_rvv10_gap_without_spin_orbit_coupling_eV": 0.57, "spin_orbit_coupling_included": true, "bare_ionisation_energy_eV": 4.88, "bare_electron_affinity_eV": 4.22}, "film": {"formula": "Pa", "space_group": "I4/mmm", "lattice_lengths_A": [3.911, 3.911, 3.18], "face": "(101)", "cells_in_the_ending": 1, "outer_planes_before_relaxing": "Pa, Pa at 2.5 Å", "note": "The lattice lengths are the unstrained crystal's, and the bare levels the strained film's.", "bare_work_function_eV": 3.54}, "fit": "4 cells of Pa(101) on 1 of As₂Te₃(100), with [010] along [010], in 40.3 Å² and 60 atoms; the film is strained by +2.8% and −0.6% in the plane and −1.0% along its normal", "values": {"electron_barrier_eV": 0.09, "hole_barrier_eV": 0.57, "work_of_separation_J_per_m2": 2.5, "shortest_distance_across_A": 2.79, "interface_dipole_eV": -0.77}, "standard_errors": {"electron_barrier_eV": 0.2, "hole_barrier_eV": 0.2, "interface_dipole_eV": 0.2}, "definitions": {"electron_barrier_eV": "The substrate's conduction edge less the Fermi level.", "hole_barrier_eV": "The Fermi level less the substrate's valence edge.", "work_of_separation_J_per_m2": "The energy to part the interface into two relaxed slabs, with the film still strained.", "shortest_distance_across_A": "The shortest distance between an atom of the substrate and one of the film.", "interface_dipole_eV": "How far joining raises the film's levels against the substrate's, from where a common vacuum level puts them.", "standard_errors": "Rough allowances for tied endings, a field in a slab, charge in r²SCAN's bands or a semimetal's gap on the k-mesh. They aren't statistical, and leave out the method's own error."}, "search": ["the learned potential PET-MAD, with D3's dispersion, relaxed 32 placings, and has a work of separation of 2.89 J/m² for this one", "As₂Te₃ ends, before relaxing and in one cell of its face, in Te, AsTe at 1.3 Å, AsTe at 2.6 Å"], "other_endings": [], "bonding": "shortest distance across 2.79 Å (Pa–As, the film's atom first); contacts within 1.17 times their covalent radii and 0.7 Å of both atoms' shortest: Pa–As 9.9 per nm² at 2.79–3.40 Å, Pa–Te 17.4 per nm² at 3.03–3.27 Å", "structure": {"cell_A": [[4.022, 0.0, 0.0], [0.0, 10.022, 0.0], [0.0, 0.0, 53.76]], "symbols": "Te As Te As Te Te As Te As Te Te As Te As Te Te As Te As Te Te As Te As Te Te As Te As Te Te As Te As Te Te As Te As Te Pa Pa Pa Pa Pa Pa Pa Pa Pa Pa Pa Pa Pa Pa Pa Pa Pa Pa Pa Pa", "substrate_atoms": 40, "positions_from_the_learned_potential_A": [[2.01, 5.13, 6.94], [4.02, 6.5, 8.14], [4.01, 1.83, 8.35], [2.0, 3.48, 9.48], [2.0, 8.78, 9.79], [4.02, 5.36, 10.5], [4.01, 0.61, 10.81], [2.0, 2.27, 11.93], [2.01, 7.55, 12.11], [0.0, 8.96, 13.32], [4.02, 4.61, 14.31], [2.01, 6.02, 15.51], [2.01, 1.3, 15.69], [4.02, 2.95, 16.8], [4.02, 8.18, 17.07], [2.01, 4.8, 17.86], [2.01, 0.01, 18.13], [4.02, 1.66, 19.24], [4.02, 6.96, 19.41], [2.01, 8.37, 20.62], [2.01, 4.02, 21.61], [0.0, 5.43, 22.82], [4.02, 0.71, 22.99], [2.01, 2.36, 24.1], [2.01, 7.59, 24.37], [4.02, 4.21, 25.16], [0.0, 9.44, 25.43], [2.01, 1.07, 26.54], [2.01, 6.37, 26.71], [0.0, 7.78, 27.92], [4.02, 3.43, 28.91], [2.0, 4.95, 29.95], [2.01, 0.33, 30.17], [3.98, 2.01, 31.43], [0.05, 6.99, 31.71], [2.0, 3.88, 32.37], [2.04, 8.69, 32.23], [3.86, 0.71, 34.33], [0.27, 3.95, 35.38], [2.32, 7.04, 35.02], [2.25, 5.71, 46.82], [2.26, 8.2, 44.46], [2.3, 5.34, 41.99], [1.88, 7.52, 39.55], [1.85, 9.69, 36.43], [0.24, 3.2, 46.82], [0.25, 5.69, 44.46], [0.29, 2.83, 41.99], [3.87, 4.86, 39.51], [0.28, 7.37, 37.33], [2.25, 0.7, 46.82], [2.26, 3.18, 44.46], [2.3, 0.33, 41.99], [1.93, 2.46, 39.49], [2.26, 4.73, 37.1], [0.24, 8.21, 46.82], [0.25, 0.68, 44.46], [0.29, 7.84, 41.99], [3.82, 9.98, 39.51], [0.38, 1.87, 37.22]], "relaxed_positions_A": [[2.01, 5.13, 6.94], [4.02, 6.5, 8.14], [4.01, 1.83, 8.35], [2.0, 3.48, 9.48], [2.0, 8.78, 9.79], [4.02, 5.36, 10.5], [4.01, 0.61, 10.81], [2.0, 2.27, 11.93], [2.01, 7.55, 12.11], [0.0, 8.96, 13.32], [4.02, 4.61, 14.31], [2.01, 6.02, 15.51], [2.01, 1.3, 15.69], [4.02, 2.95, 16.8], [4.02, 8.18, 17.07], [2.01, 4.8, 17.86], [2.01, 0.01, 18.13], [4.02, 1.66, 19.24], [4.02, 6.96, 19.41], [2.01, 8.37, 20.62], [2.01, 4.02, 21.61], [0.0, 5.43, 22.82], [4.02, 0.71, 22.99], [2.01, 2.36, 24.1], [2.01, 7.59, 24.37], [4.02, 4.21, 25.16], [0.0, 9.44, 25.43], [2.01, 1.07, 26.54], [2.01, 6.37, 26.71], [0.0, 7.78, 27.92], [4.02, 3.43, 28.91], [2.01, 4.95, 29.94], [2.0, 0.43, 30.08], [4.01, 2.08, 31.41], [-0.0, 7.2, 31.77], [2.01, 3.88, 32.35], [2.01, 8.92, 32.27], [3.98, 0.76, 34.62], [0.04, 4.43, 35.51], [2.03, 7.47, 35.09], [2.01, 6.14, 46.89], [2.02, 8.62, 44.52], [2.06, 5.77, 42.05], [2.06, 7.79, 39.63], [1.96, 9.99, 36.99], [-0.0, 3.63, 46.89], [0.01, 6.12, 44.52], [0.05, 3.26, 42.05], [4.07, 5.24, 39.76], [0.02, 7.29, 37.35], [2.01, 1.12, 46.89], [2.02, 3.61, 44.52], [2.06, 0.75, 42.05], [2.08, 2.75, 39.63], [2.06, 5.11, 37.35], [-0.0, 8.64, 46.89], [0.01, 1.11, 44.52], [0.05, 8.27, 42.05], [4.07, 10.26, 39.59], [0.06, 2.26, 37.26]], "largest_force_eV_per_A": 0.111}, "notes_on_the_results": {"warnings": ["The Fermi level has reached r²SCAN's own conduction band, whose carriers hold it back, so the barriers are less sure. The edges are read just behind the relaxed atoms.", "The joined cell has rearranged, moving an atom of As in As₂Te₃ by 2.0 Å, and another search could end elsewhere.", "The crystals have begun to react or mix, and the values include that. These atoms have lost at least half of their shortest bonds to their own crystal, and are bonded to the other: 2 Te of As₂Te₃ (from As to Pa) and 1 As of As₂Te₃ (from Te to Pa)."]}, "run_times": ["structure search with the learned potential PET-MAD and D3 (60 atoms): 160 s on 16 vCPUs (AMD EPYC).", "r²SCAN+rVV10 potentials and edges of a bulk crystal in our DFT code (10 atoms): 6 s on 16 vCPUs (AMD EPYC).", "HSE06 band edges of a bulk crystal in our DFT code (10 atoms): 19 s on 16 vCPUs (AMD EPYC).", "r²SCAN+rVV10 relaxation of a slab in our DFT code, 4 runs (20 to 60 atoms): 563 to 3,821 s each on 16 vCPUs (Intel Xeon).", "r²SCAN+rVV10 single point of a slab in our DFT code, 2 runs (20 to 60 atoms): 157 to 3,950 s each on 16 vCPUs (Intel Xeon).", "r²SCAN+rVV10 relaxation of a slab in our DFT code (40 atoms): 52 s on 16 vCPUs (AMD EPYC).", "r²SCAN+rVV10 single point of a slab in our DFT code (40 atoms): 62 s on 16 vCPUs (AMD EPYC)."]}